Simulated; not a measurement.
{"material": "F-43m ZnS(110) on C2/m Al₂O₃(100)", "family": "junctions of semiconductors and insulators", "design": {"substrate": "Al2O3 C2/m", "film": "ZnS", "fit": 1}, "method": "One abrupt interface between two stoichiometric slabs in vacuum, at 0 K, with the film strained to the substrate. Indices are on the axes of each space group's standard setting. Each crystal was relaxed beforehand in r²SCAN+rVV10 in VASP. The learned potential PET-MAD ranked its faces and endings, and with D3 chose the arrangement, and but for magnetic metals and some other magnets set the film's thinning and inner displacements and each slab's far face, which DFT holds as they are. r²SCAN+rVV10 in our DFT code (PAW, 480 eV, dipole correction) relaxed up to 6 Å on each side of the interface, and the same atoms of each slab alone, for up to three pairs of endings. The values are those of the pair with the highest work of separation less the cost of its two cuts, which is the potential's less what the bare slabs gain in DFT. Band edges are those of the unstrained bulk crystals in HSE06, plus any spin–orbit shift from r²SCAN in VASP, lined up by the atoms' potentials in each slab's middle, and followed to the interface along any field there.", "check_against_measurements": {"summary": "The valence offsets were compared with published measurements on 103 pairs, whatever face was measured, and the conduction offsets on 40, many of them derived from measured gaps. They were 0.91 and 0.93 eV off (root mean square). Half of the valence offsets were within 0.38 eV, but 19 missed by over 1 eV, and the worst by 3.9 eV. Sorted afterwards, those with a face that is said to be made neutral by a partly filled plane, or with a warning of a field, did no better than predicting no change, and those with a gap of over 6 eV were about 1.2 eV off. The work and the dipole are unchecked. About a fifth of the library was added after this comparison: most of its magnets, ordered alloys and semimetals, every crystal of over 24 atoms, and those with Pr, Nd or a noble gas.", "properties": {"valence offset": {"bar": "missed, with a mean error in a change of 0.92 eV, against a bar of 0.35 and 1.76 for predicting no change", "least_change_taken_as_resolved": "0.95 eV"}, "conduction offset": {"bar": "missed, with a mean error in a change of 0.70 eV, against a bar of 0.35 and 1.42 for predicting no change", "least_change_taken_as_resolved": "0.95 eV"}}}, "known_limit": "Our DFT code often warns that a k-mesh, which is shifted off Γ, lacks the crystal's symmetry. For 107 bulk crystals with that warning, the HSE06 gaps were within 0.1 eV of VASP's. Its effect on the slabs is untested.", "warnings": ["Nothing tests how far the two crystals would react in time, or whether this interface could be grown. Other faces, endings or oxygen contents can give very different values."], "substrate": {"formula": "Al2O3", "space_group": "C2/m", "lattice_lengths_A": [11.754, 2.903, 5.61], "face": "(100)", "cells_in_the_ending": 1, "outer_planes_before_relaxing": "AlO₂, Al at 0.9 Å, O₂ at 2.0 Å", "on_the_relaxed_bare_face": "each element's outermost atom lies at a depth of 0.0 Å for O and 0.3 Å for Al", "hse06_gap_eV": 6.64, "r2scan_rvv10_gap_without_spin_orbit_coupling_eV": 5.57, "spin_orbit_coupling_included": false, "bare_ionisation_energy_eV": 7.94, "bare_electron_affinity_eV": 1.3}, "film": {"formula": "ZnS", "space_group": "F-43m", "lattice_lengths_A": [5.37, 5.37, 5.37], "face": "(110)", "cells_in_the_ending": 1, "outer_planes_before_relaxing": "ZnS, ZnS at 1.9 Å", "on_the_relaxed_bare_face": "each element's outermost atom lies at a depth of 0.0 Å for S and 0.5 Å for Zn", "note": "The lattice lengths are the unstrained crystal's, and the bare levels the strained film's.", "hse06_gap_eV": 3.4, "r2scan_rvv10_gap_without_spin_orbit_coupling_eV": 2.7, "spin_orbit_coupling_included": true, "bare_ionisation_energy_eV": 6.78, "bare_electron_affinity_eV": 3.38}, "fit": "3 cells of ZnS(110) on 4 of Al₂O₃(100), with [001] along [001], in 65.1 Å² and 220 atoms; the film is strained by +4.5% and +1.9% in the plane and −2.3% along its normal", "values": {"valence_offset_eV": 1.47, "conduction_offset_eV": -1.76, "work_of_separation_J_per_m2": 0.36, "shortest_distance_across_A": 2.24, "interface_dipole_eV": 0.32, "alignment": "straddling (type I), with the lower conduction edge in ZnS and the higher valence edge in ZnS"}, "standard_errors": {}, "definitions": {"valence_offset_eV": "The film's valence edge less the substrate's.", "conduction_offset_eV": "The film's conduction edge less the substrate's.", "work_of_separation_J_per_m2": "The energy to part the interface into two relaxed slabs, with the film still strained.", "shortest_distance_across_A": "The shortest distance between an atom of the substrate and one of the film.", "interface_dipole_eV": "How far joining raises the film's levels against the substrate's, from where a common vacuum level puts them."}, "search": ["the learned potential PET-MAD, with D3's dispersion, relaxed 32 placings, and has a work of separation of 0.37 J/m² for this one", "Al₂O₃ ends, before relaxing and in one cell of its face, in AlO₂, Al at 0.9 Å, O₂ at 2.0 Å", "ZnS ends, before relaxing and in one cell of its face, in ZnS, ZnS at 1.9 Å"], "other_endings": [], "bonding": "shortest distance across 2.24 Å (Zn–O, the film's atom first); contacts within 1.17 times their covalent radii and 0.7 Å of both atoms' shortest: S–Al 1.5 per nm² at 2.46 Å", "structure": {"cell_A": [[0.0, 5.61, 0.0], [-11.611, 0.0, 0.0], [0.0, 0.0, 53.76]], "symbols": "O O Al Al O O Al Al O O O O Al Al O O Al Al O O O O Al Al O O Al Al O O O O Al Al O O Al Al O O O O Al Al O O Al Al O O O O Al Al O O Al Al O O O O Al Al O O Al Al O O O O Al Al O O Al Al O O O O Al Al O O Al Al O O O O Al Al O O Al Al O O O O Al Al O O Al Al O O O O Al Al O O Al Al O O O O Al Al O O Al Al O O O O Al Al O O Al Al O O O O Al Al O O Al Al O O O O Al Al O O Al Al O O Zn S Zn S Zn S Zn S Zn S Zn S Zn S Zn S Zn S Zn S Zn S Zn S Zn S Zn S Zn S Zn S Zn S Zn S Zn S Zn S Zn S Zn S Zn S Zn S Zn S Zn S Zn S Zn S Zn S Zn S", "substrate_atoms": 160, "positions_from_the_learned_potential_A": [[-7.26, 1.14, 6.83], [-7.26, 4.31, 6.86], [-8.71, 5.53, 7.09], [-7.26, 2.72, 7.67], [-8.71, 2.7, 8.69], [-8.71, 5.56, 8.91], [-7.26, 5.52, 9.88], [-8.71, 2.8, 10.57], [-7.26, 3.97, 10.66], [-7.26, 1.45, 10.77], [-8.71, 2.64, 12.51], [-5.81, 0.11, 12.64], [-7.26, 1.28, 12.68], [-8.71, 4.16, 13.45], [-7.26, 4.11, 14.43], [-7.26, 1.41, 14.54], [-8.71, 1.36, 15.52], [-7.26, 4.23, 16.29], [-8.71, 5.41, 16.33], [-5.81, 2.88, 16.46], [-7.26, 4.06, 18.22], [-7.26, 1.53, 18.34], [-8.71, 2.71, 18.39], [-7.26, 5.59, 19.15], [-8.71, 5.54, 20.14], [-8.71, 2.83, 20.24], [-7.26, 2.78, 21.23], [-8.71, 0.05, 21.99], [-7.26, 1.23, 22.04], [-7.26, 4.31, 22.16], [-8.69, 5.49, 23.94], [-5.83, 2.96, 24.08], [-7.26, 4.15, 24.13], [-8.68, 1.4, 24.89], [-7.26, 1.33, 25.94], [-7.26, 4.26, 26.07], [-5.78, 4.2, 27.02], [-7.26, 1.48, 27.83], [-5.74, 2.62, 27.84], [-5.69, 0.08, 28.04], [-4.35, 1.14, 6.83], [-4.35, 4.31, 6.86], [-5.81, 5.53, 7.09], [-4.35, 2.72, 7.67], [-5.81, 2.7, 8.69], [-5.8, 5.56, 8.91], [-4.35, 5.52, 9.88], [-5.8, 2.8, 10.57], [-4.35, 3.97, 10.66], [-4.35, 1.45, 10.77], [-5.81, 2.64, 12.51], [-2.9, 0.11, 12.64], [-4.35, 1.28, 12.68], [-5.81, 4.16, 13.45], [-4.35, 4.11, 14.43], [-4.35, 1.41, 14.54], [-5.81, 1.36, 15.52], [-4.35, 4.23, 16.29], [-5.81, 5.41, 16.33], [-2.9, 2.88, 16.46], [-4.35, 4.06, 18.22], [-4.35, 1.53, 18.34], [-5.81, 2.71, 18.39], [-4.35, 5.59, 19.15], [-5.81, 5.54, 20.14], [-5.81, 2.83, 20.24], [-4.35, 2.78, 21.23], [-5.81, 0.05, 21.99], [-4.35, 1.23, 22.04], [-4.35, 4.31, 22.16], [-5.83, 5.49, 23.94], [-2.93, 2.97, 24.0], [-4.37, 4.14, 24.09], [-5.83, 1.4, 24.89], [-4.36, 1.36, 25.82], [-4.38, 4.25, 25.96], [-2.88, 4.24, 26.89], [-4.25, 1.44, 27.67], [-2.85, 2.68, 27.69], [-2.83, 0.19, 27.73], [-1.45, 1.14, 6.83], [-1.45, 4.31, 6.86], [-2.9, 5.53, 7.09], [-1.45, 2.72, 7.67], [-2.9, 2.7, 8.69], [-2.9, 5.56, 8.91], [-1.45, 5.52, 9.88], [-2.9, 2.8, 10.57], [-1.45, 3.97, 10.66], [-1.45, 1.45, 10.77], [-2.9, 2.64, 12.51], [-0.0, 0.11, 12.64], [-1.45, 1.28, 12.68], [-2.9, 4.16, 13.45], [-1.45, 4.11, 14.43], [-1.45, 1.41, 14.54], [-2.9, 1.36, 15.52], [-1.45, 4.23, 16.29], [-2.9, 5.41, 16.33], [-0.0, 2.88, 16.46], [-1.45, 4.06, 18.22], [-1.45, 1.53, 18.34], [-2.9, 2.71, 18.39], [-1.45, 5.59, 19.15], [-2.9, 5.54, 20.14], [-2.9, 2.83, 20.24], [-1.45, 2.78, 21.23], [-2.9, 0.05, 21.99], [-1.45, 1.23, 22.04], [-1.45, 4.31, 22.16], [-2.93, 5.48, 23.9], [-11.58, 2.97, 24.0], [-1.45, 4.13, 24.06], [-2.94, 1.41, 24.78], [-1.45, 1.39, 25.68], [-1.45, 4.25, 25.88], [-0.02, 4.24, 26.89], [-1.45, 1.44, 27.47], [-0.06, 2.68, 27.69], [-0.07, 0.19, 27.73], [-10.16, 1.14, 6.83], [-10.16, 4.31, 6.86], [-11.61, 5.53, 7.09], [-10.16, 2.72, 7.67], [-11.61, 2.7, 8.69], [-11.61, 5.56, 8.91], [-10.16, 5.52, 9.88], [-11.61, 2.8, 10.57], [-10.16, 3.97, 10.66], [-10.16, 1.45, 10.77], [-11.61, 2.64, 12.51], [-8.71, 0.11, 12.64], [-10.16, 1.28, 12.68], [0.0, 4.16, 13.45], [-10.16, 4.11, 14.43], [-10.16, 1.41, 14.54], [0.0, 1.36, 15.52], [-10.16, 4.23, 16.29], [0.0, 5.41, 16.33], [-8.71, 2.88, 16.46], [-10.16, 4.06, 18.22], [-10.16, 1.53, 18.34], [0.0, 2.71, 18.39], [-10.16, 5.59, 19.15], [0.0, 5.54, 20.14], [0.0, 2.83, 20.24], [-10.16, 2.78, 21.23], [0.0, 0.05, 21.99], [-10.16, 1.23, 22.04], [-10.16, 4.31, 22.16], [-11.59, 5.48, 23.9], [-8.68, 2.96, 24.08], [-10.14, 4.14, 24.09], [-11.57, 1.41, 24.78], [-10.15, 1.37, 25.82], [-10.14, 4.25, 25.96], [-8.74, 4.2, 27.02], [-10.26, 1.44, 27.67], [-8.77, 2.62, 27.85], [-8.82, 0.09, 28.04], [-3.38, 3.15, 46.39], [-5.31, 4.19, 46.93], [-1.44, 5.58, 45.07], [-3.38, 1.33, 44.99], [-3.38, 2.77, 43.12], [-1.44, 4.15, 43.16], [-5.31, 5.57, 41.29], [-3.38, 1.32, 41.29], [-3.38, 2.76, 39.43], [-5.31, 4.13, 39.43], [-1.44, 5.57, 37.58], [-3.38, 1.32, 37.58], [-3.38, 2.76, 35.72], [-1.44, 4.13, 35.72], [-1.44, 5.56, 33.89], [-3.38, 1.32, 33.89], [-3.43, 2.78, 32.04], [-1.44, 4.09, 32.03], [-1.44, 0.27, 30.61], [-3.45, 1.3, 30.29], [-7.25, 3.15, 46.39], [-9.18, 4.19, 46.93], [-5.31, 5.58, 45.07], [-7.25, 1.33, 44.99], [-7.25, 2.77, 43.12], [-5.31, 4.15, 43.16], [-9.18, 5.57, 41.29], [-7.25, 1.32, 41.29], [-7.25, 2.76, 39.43], [-9.18, 4.13, 39.43], [-5.31, 5.57, 37.58], [-7.25, 1.32, 37.58], [-7.25, 2.76, 35.72], [-5.31, 4.13, 35.72], [-5.31, 5.57, 33.86], [-7.25, 1.32, 33.88], [-7.25, 2.8, 32.06], [-5.33, 4.13, 31.98], [-5.38, 0.06, 30.23], [-7.25, 1.35, 30.27], [-11.12, 3.15, 46.39], [-1.44, 4.19, 46.93], [-9.18, 5.58, 45.07], [-11.12, 1.33, 44.99], [-11.12, 2.77, 43.12], [-9.18, 4.15, 43.16], [-1.44, 5.57, 41.29], [-11.12, 1.32, 41.29], [-11.12, 2.76, 39.43], [-1.44, 4.13, 39.43], [-9.18, 5.57, 37.58], [-11.12, 1.32, 37.58], [-11.12, 2.76, 35.72], [-9.18, 4.13, 35.72], [-9.18, 5.57, 33.86], [-11.12, 1.32, 33.89], [-11.06, 2.78, 32.03], [-9.16, 4.13, 31.98], [-9.12, 0.06, 30.23], [-11.04, 1.3, 30.29]], "relaxed_positions_A": [[-7.26, 1.14, 6.83], [-7.26, 4.31, 6.86], [-8.71, 5.53, 7.09], [-7.26, 2.72, 7.67], [-8.71, 2.7, 8.69], [-8.71, 5.56, 8.91], [-7.26, 5.52, 9.88], [-8.71, 2.8, 10.57], [-7.26, 3.97, 10.66], [-7.26, 1.45, 10.77], [-8.71, 2.64, 12.51], [-5.81, 0.11, 12.64], [-7.26, 1.28, 12.68], [-8.71, 4.16, 13.45], [-7.26, 4.11, 14.43], [-7.26, 1.41, 14.54], [-8.71, 1.36, 15.52], [-7.26, 4.23, 16.29], [-8.71, 5.41, 16.33], [-5.81, 2.88, 16.46], [-7.26, 4.06, 18.22], [-7.26, 1.53, 18.34], [-8.71, 2.71, 18.39], [-7.26, 5.59, 19.15], [-8.71, 5.54, 20.14], [-8.71, 2.83, 20.24], [-7.26, 2.78, 21.23], [-8.71, 0.05, 21.99], [-7.26, 1.23, 22.04], [-7.26, 4.31, 22.16], [-8.69, 5.49, 23.94], [-5.83, 2.96, 24.08], [-7.26, 4.15, 24.13], [-8.68, 1.4, 24.9], [-7.26, 1.33, 25.94], [-7.26, 4.25, 26.06], [-5.78, 4.2, 27.03], [-7.26, 1.46, 27.83], [-5.75, 2.62, 27.84], [-5.7, 0.09, 28.03], [-4.35, 1.14, 6.83], [-4.35, 4.31, 6.86], [-5.81, 5.53, 7.09], [-4.35, 2.72, 7.67], [-5.81, 2.7, 8.69], [-5.8, 5.56, 8.91], [-4.35, 5.52, 9.88], [-5.8, 2.8, 10.57], [-4.35, 3.97, 10.66], [-4.35, 1.45, 10.77], [-5.81, 2.64, 12.51], [-2.9, 0.11, 12.64], [-4.35, 1.28, 12.68], [-5.81, 4.16, 13.45], [-4.35, 4.11, 14.43], [-4.35, 1.41, 14.54], [-5.81, 1.36, 15.52], [-4.35, 4.23, 16.29], [-5.81, 5.41, 16.33], [-2.9, 2.88, 16.46], [-4.35, 4.06, 18.22], [-4.35, 1.53, 18.34], [-5.81, 2.71, 18.39], [-4.35, 5.59, 19.15], [-5.81, 5.54, 20.14], [-5.81, 2.83, 20.24], [-4.35, 2.78, 21.23], [-5.81, 0.05, 21.99], [-4.35, 1.23, 22.04], [-4.35, 4.31, 22.16], [-5.83, 5.49, 23.94], [-2.93, 2.97, 24.01], [-4.37, 4.14, 24.1], [-5.83, 1.4, 24.9], [-4.35, 1.36, 25.82], [-4.38, 4.25, 25.96], [-2.88, 4.24, 26.9], [-4.26, 1.44, 27.67], [-2.85, 2.67, 27.7], [-2.84, 0.18, 27.74], [-1.45, 1.14, 6.83], [-1.45, 4.31, 6.86], [-2.9, 5.53, 7.09], [-1.45, 2.72, 7.67], [-2.9, 2.7, 8.69], [-2.9, 5.56, 8.91], [-1.45, 5.52, 9.88], [-2.9, 2.8, 10.57], [-1.45, 3.97, 10.66], [-1.45, 1.45, 10.77], [-2.9, 2.64, 12.51], [0.0, 0.11, 12.64], [-1.45, 1.28, 12.68], [-2.9, 4.16, 13.45], [-1.45, 4.11, 14.43], [-1.45, 1.41, 14.54], [-2.9, 1.36, 15.52], [-1.45, 4.23, 16.29], [-2.9, 5.41, 16.33], [0.0, 2.88, 16.46], [-1.45, 4.06, 18.22], [-1.45, 1.53, 18.34], [-2.9, 2.71, 18.39], [-1.45, 5.59, 19.15], [-2.9, 5.54, 20.14], [-2.9, 2.83, 20.24], [-1.45, 2.78, 21.23], [-2.9, 0.05, 21.99], [-1.45, 1.23, 22.04], [-1.45, 4.31, 22.16], [-2.92, 5.48, 23.9], [-11.59, 2.97, 24.01], [-1.45, 4.12, 24.07], [-2.93, 1.41, 24.79], [-1.45, 1.39, 25.69], [-1.45, 4.25, 25.89], [-0.02, 4.24, 26.9], [-1.45, 1.44, 27.48], [-0.05, 2.67, 27.7], [-0.07, 0.18, 27.74], [-10.16, 1.14, 6.83], [-10.16, 4.31, 6.86], [-11.61, 5.53, 7.09], [-10.16, 2.72, 7.67], [-11.61, 2.7, 8.69], [-11.61, 5.56, 8.91], [-10.16, 5.52, 9.88], [-11.61, 2.8, 10.57], [-10.16, 3.97, 10.66], [-10.16, 1.45, 10.77], [-11.61, 2.64, 12.51], [-8.71, 0.11, 12.64], [-10.16, 1.28, 12.68], [0.0, 4.16, 13.45], [-10.16, 4.11, 14.43], [-10.16, 1.41, 14.54], [0.0, 1.36, 15.52], [-10.16, 4.23, 16.29], [0.0, 5.41, 16.33], [-8.71, 2.88, 16.46], [-10.16, 4.06, 18.22], [-10.16, 1.53, 18.34], [0.0, 2.71, 18.39], [-10.16, 5.59, 19.15], [0.0, 5.54, 20.14], [0.0, 2.83, 20.24], [-10.16, 2.78, 21.23], [0.0, 0.05, 21.99], [-10.16, 1.23, 22.04], [-10.16, 4.31, 22.16], [-11.59, 5.48, 23.9], [-8.68, 2.96, 24.08], [-10.14, 4.14, 24.1], [-11.58, 1.41, 24.79], [-10.16, 1.36, 25.82], [-10.14, 4.25, 25.97], [-8.74, 4.2, 27.03], [-10.25, 1.44, 27.67], [-8.77, 2.62, 27.84], [-8.81, 0.09, 28.04], [-3.38, 3.16, 46.41], [-5.31, 4.2, 46.95], [-1.44, 5.58, 45.09], [-3.38, 1.34, 45.02], [-3.38, 2.78, 43.14], [-1.44, 4.16, 43.18], [-5.31, 5.58, 41.31], [-3.38, 1.33, 41.31], [-3.38, 2.77, 39.46], [-5.31, 4.14, 39.46], [-1.44, 5.58, 37.6], [-3.38, 1.33, 37.6], [-3.38, 2.77, 35.75], [-1.44, 4.14, 35.75], [-1.44, 5.57, 33.9], [-3.38, 1.33, 33.91], [-3.43, 2.78, 32.05], [-1.44, 4.08, 32.04], [-1.44, 0.25, 30.6], [-3.45, 1.3, 30.31], [-7.25, 3.16, 46.41], [-9.18, 4.2, 46.95], [-5.31, 5.58, 45.09], [-7.25, 1.34, 45.02], [-7.25, 2.78, 43.14], [-5.31, 4.16, 43.18], [-9.18, 5.58, 41.31], [-7.25, 1.33, 41.31], [-7.25, 2.77, 39.46], [-9.18, 4.14, 39.46], [-5.31, 5.58, 37.6], [-7.25, 1.33, 37.6], [-7.25, 2.77, 35.75], [-5.31, 4.14, 35.75], [-5.31, 5.58, 33.88], [-7.25, 1.33, 33.9], [-7.25, 2.8, 32.08], [-5.34, 4.14, 32.0], [-5.38, 0.06, 30.26], [-7.25, 1.36, 30.28], [-11.12, 3.16, 46.41], [-1.44, 4.2, 46.95], [-9.18, 5.58, 45.09], [-11.12, 1.34, 45.02], [-11.12, 2.78, 43.14], [-9.18, 4.16, 43.18], [-1.44, 5.58, 41.31], [-11.12, 1.33, 41.31], [-11.12, 2.77, 39.46], [-1.44, 4.14, 39.46], [-9.18, 5.58, 37.6], [-11.12, 1.33, 37.6], [-11.12, 2.77, 35.75], [-9.18, 4.14, 35.75], [-9.19, 5.58, 33.88], [-11.12, 1.33, 33.91], [-11.06, 2.78, 32.05], [-9.16, 4.14, 32.0], [-9.12, 0.06, 30.26], [-11.05, 1.31, 30.31]], "largest_force_eV_per_A": 0.037}, "run_times": ["structure search with the learned potential PET-MAD and D3 (220 atoms): 498 s on 16 vCPUs (AMD EPYC).", "r²SCAN+rVV10 potentials and edges of a bulk crystal in our DFT code, 2 runs (2 to 10 atoms): 4 to 5 s each on 16 vCPUs (AMD EPYC, Intel Xeon).", "HSE06 band edges of a bulk crystal in our DFT code, 2 runs (2 to 10 atoms): 9 to 27 s each on 16 vCPUs (Intel Xeon).", "r²SCAN+rVV10 relaxation of a slab in our DFT code, 3 runs (60 to 220 atoms): 39 to 557 s each on 16 vCPUs (AMD EPYC, Intel Xeon).", "r²SCAN+rVV10 single point of a slab in our DFT code, 3 runs (60 to 220 atoms): 24 to 143 s each on 16 vCPUs (AMD EPYC)."]}